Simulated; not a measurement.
{"series": "On α-AlF₃(11-20), one Al atom takes 2 of a neutral base", "what_changes": "the ligand", "about": "These values are gathered from the members' own records, and the series may have further members that aren't given here. A pair of members is compared in the methods that have both. The methods disagree on it if two put it in opposite orders, each by more than any stated margin, and it's otherwise too close to tell if one is within that margin. Signs are counted likewise. A percentage is null where the mean size is within the margin. Agreement between methods doesn't show that they're right.", "quantities": [{"quantity": "the energy to take up the last ligand, in eV", "methods_and_checks": ["A model of a step in thermal atomic layer etching. Materials and reagents are varied systematically, so this pair needn't be a known or workable etch. Each value is the energy of its equation's right side less the left, so a large positive one is a very unfavourable step. What isn't in square brackets is a gas. Each gas is the one written molecule, though some would condense or form dimers, as those of Al and Ga do strongly. Plane-wave PAW DFT, with no zero-point terms. Learned potentials proposed the structures, r²SCAN+rVV10 converged them, and any other method is a single point on those. RPBE has no dispersion term, so can put a state that dispersion binds, as it does a large adsorbed molecule, far too high. This sort of step hasn't been checked against measurements on surfaces. With two or more ligands on the atom, one search alone can miss a far lower form. "], "members": [{"member": "CO", "note": "[Al with 1 CO] + CO → [Al with 2 CO]. By a learned potential, the surface with 2 CO on its Al atom is metastable by about 0.8 eV.", "r²SCAN+rVV10": 0.03, "HSE06-D3(BJ)": 0.2, "rev-vdW-DF2": 0.11, "RPBE": 0.63, "ωB97M-V": 0.18}, {"member": "NH₃", "note": "[Al with 1 NH₃] + NH₃ → [Al with 2 NH₃]. By a learned potential, the surface with 2 NH₃ on its Al atom is metastable by about 0.6 eV.", "r²SCAN+rVV10": -1.45, "HSE06-D3(BJ)": -1.37, "rev-vdW-DF2": -1.3, "RPBE": -0.75, "ωB97M-V": -1.36}, {"member": "PMe₃", "note": "[Al with 1 PMe₃] + PMe₃ → [Al with 2 PMe₃]. PMe₃ is trimethylphosphine. By a learned potential, the surface with 2 PMe₃ on its Al atom is metastable by about 1.3 eV.", "r²SCAN+rVV10": -0.21, "HSE06-D3(BJ)": -0.14, "rev-vdW-DF2": 0.13, "RPBE": 1.76, "ωB97M-V": -0.15}, {"member": "py", "note": "[Al with 1 py] + pyridine → [Al with 2 py]. py is pyridine. By a learned potential, the surface with 2 py on its Al atom is metastable by about 0.3 eV.", "r²SCAN+rVV10": -1.59, "HSE06-D3(BJ)": -1.48, "rev-vdW-DF2": -1.33, "RPBE": -0.04, "ωB97M-V": -1.58}], "agreement": {"margin": 0.03, "all methods but RPBE": {"on_each_member's_sign": {"agree": 2, "disagree": 1, "too_close_to_tell": 1}, "on_each_pair's_order": {"agree": 4, "disagree": 0, "too_close_to_tell": 2}}, "all methods": {"on_each_member's_sign": {"agree": 2, "disagree": 1, "too_close_to_tell": 1}, "on_each_pair's_order": {"agree": 4, "disagree": 2}}, "HSE06-D3(BJ) against r²SCAN+rVV10": {"on_each_member's_sign": {"agree": 3, "disagree": 0, "too_close_to_tell": 1}, "on_each_pair's_order": {"agree": 6, "disagree": 0}, "mean_difference": 0.107, "mean_absolute_difference_as_percent_of_the_mean_size": 13.1, "mean_absolute_difference_in_changes_between_members_as_percent_of_their_mean_size": 5.4}, "rev-vdW-DF2 against r²SCAN+rVV10": {"on_each_member's_sign": {"agree": 2, "disagree": 1, "too_close_to_tell": 1}, "on_each_pair's_order": {"agree": 4, "disagree": 0, "too_close_to_tell": 2}, "mean_difference": 0.207, "mean_absolute_difference_as_percent_of_the_mean_size": 25.3, "mean_absolute_difference_in_changes_between_members_as_percent_of_their_mean_size": 14.6}, "ωB97M-V against r²SCAN+rVV10": {"on_each_member's_sign": {"agree": 3, "disagree": 0, "too_close_to_tell": 1}, "on_each_pair's_order": {"agree": 6, "disagree": 0}, "mean_difference": 0.0775, "mean_absolute_difference_as_percent_of_the_mean_size": 9.5, "mean_absolute_difference_in_changes_between_members_as_percent_of_their_mean_size": 7.4}, "RPBE against r²SCAN+rVV10": {"on_each_member's_sign": {"agree": 2, "disagree": 1, "too_close_to_tell": 1}, "on_each_pair's_order": {"agree": 4, "disagree": 2}, "mean_difference": 1.21, "mean_absolute_difference_as_percent_of_the_mean_size": 147.0, "mean_absolute_difference_in_changes_between_members_as_percent_of_their_mean_size": 81.3}}}, {"quantity": "the energy for the atom to leave with its ligands, in eV", "methods_and_checks": ["A model of a step in thermal atomic layer etching. Materials and reagents are varied systematically, so this pair needn't be a known or workable etch. Each value is the energy of its equation's right side less the left, so a large positive one is a very unfavourable step. What isn't in square brackets is a gas. Each gas is the one written molecule, though some would condense or form dimers, as those of Al and Ga do strongly. Plane-wave PAW DFT, with no zero-point terms. Learned potentials proposed the structures, r²SCAN+rVV10 converged them, and any other method is a single point on those. RPBE has no dispersion term, so can put a state that dispersion binds, as it does a large adsorbed molecule, far too high. This sort of step hasn't been checked against measurements on surfaces. With two or more ligands on the atom, one search alone can miss a far lower form. "], "members": [{"member": "CO", "note": "[Al with 2 CO] → [vacancy] + AlF₃(CO)₂. By a learned potential, the surface with 2 CO on its Al atom is metastable by about 0.8 eV. In r²SCAN+rVV10 the vacancy can heal by 0.9 eV.", "r²SCAN+rVV10": 3.95, "HSE06-D3(BJ)": 3.41, "rev-vdW-DF2": 3.18, "RPBE": 1.29, "ωB97M-V": 3.65}, {"member": "NH₃", "note": "[Al with 2 NH₃] → [vacancy] + AlF₃(NH₃)₂. By a learned potential, the surface with 2 NH₃ on its Al atom is metastable by about 0.6 eV. In r²SCAN+rVV10 the vacancy can heal by 0.9 eV.", "r²SCAN+rVV10": 5.12, "HSE06-D3(BJ)": 4.72, "rev-vdW-DF2": 4.31, "RPBE": 2.42, "ωB97M-V": 4.87}, {"member": "PMe₃", "note": "[Al with 2 PMe₃] → [vacancy] + AlF₃(PMe₃)₂. By a learned potential, the surface with 2 PMe₃ on its Al atom is metastable by about 1.3 eV. In r²SCAN+rVV10 the vacancy can heal by 0.9 eV.", "r²SCAN+rVV10": 3.96, "HSE06-D3(BJ)": 3.54, "rev-vdW-DF2": 2.89, "RPBE": -0.39, "ωB97M-V": 3.78}, {"member": "py", "note": "[Al with 2 py] → [vacancy] + AlF₃(py)₂. By a learned potential, the surface with 2 py on its Al atom is metastable by about 0.3 eV. In r²SCAN+rVV10 the vacancy can heal by 0.9 eV.", "r²SCAN+rVV10": 5.07, "HSE06-D3(BJ)": 4.65, "rev-vdW-DF2": 4.13, "RPBE": 1.35, "ωB97M-V": 4.92}], "agreement": {"margin": 0.03, "all methods but RPBE": {"on_each_member's_sign": {"agree": 4, "disagree": 0}, "on_each_pair's_order": {"agree": 4, "disagree": 2}}, "all methods": {"on_each_member's_sign": {"agree": 3, "disagree": 1}, "on_each_pair's_order": {"agree": 4, "disagree": 2}}, "HSE06-D3(BJ) against r²SCAN+rVV10": {"on_each_member's_sign": {"agree": 4, "disagree": 0}, "on_each_pair's_order": {"agree": 5, "disagree": 0, "too_close_to_tell": 1}, "mean_difference": -0.445, "mean_absolute_difference_as_percent_of_the_mean_size": 9.8, "mean_absolute_difference_in_changes_between_members_as_percent_of_their_mean_size": 9.1}, "rev-vdW-DF2 against r²SCAN+rVV10": {"on_each_member's_sign": {"agree": 4, "disagree": 0}, "on_each_pair's_order": {"agree": 5, "disagree": 0, "too_close_to_tell": 1}, "mean_difference": -0.898, "mean_absolute_difference_as_percent_of_the_mean_size": 19.8, "mean_absolute_difference_in_changes_between_members_as_percent_of_their_mean_size": 22.3}, "ωB97M-V against r²SCAN+rVV10": {"on_each_member's_sign": {"agree": 4, "disagree": 0}, "on_each_pair's_order": {"agree": 4, "disagree": 1, "too_close_to_tell": 1}, "mean_difference": -0.22, "mean_absolute_difference_as_percent_of_the_mean_size": 4.9, "mean_absolute_difference_in_changes_between_members_as_percent_of_their_mean_size": 11.3}, "RPBE against r²SCAN+rVV10": {"on_each_member's_sign": {"agree": 3, "disagree": 1}, "on_each_pair's_order": {"agree": 5, "disagree": 0, "too_close_to_tell": 1}, "mean_difference": -3.36, "mean_absolute_difference_as_percent_of_the_mean_size": 74.2, "mean_absolute_difference_in_changes_between_members_as_percent_of_their_mean_size": 131.8}}}, {"quantity": "the energy of the whole removal from this site, in eV", "methods_and_checks": ["A model of a step in thermal atomic layer etching. Materials and reagents are varied systematically, so this pair needn't be a known or workable etch. Each value is the energy of its equation's right side less the left, so a large positive one is a very unfavourable step. What isn't in square brackets is a gas. Each gas is the one written molecule, though some would condense or form dimers, as those of Al and Ga do strongly. Plane-wave PAW DFT, with no zero-point terms. Learned potentials proposed the structures, r²SCAN+rVV10 converged them, and any other method is a single point on those. RPBE has no dispersion term, so can put a state that dispersion binds, as it does a large adsorbed molecule, far too high. This sort of step hasn't been checked against measurements on surfaces. With two or more ligands on the atom, one search alone can miss a far lower form. "], "members": [{"member": "CO", "note": "[surface] + 2 CO → [vacancy] + AlF₃(CO)₂. In r²SCAN+rVV10 the vacancy can heal by 0.9 eV.", "r²SCAN+rVV10": 3.11, "HSE06-D3(BJ)": 2.84, "rev-vdW-DF2": 2.54, "RPBE": 1.52, "ωB97M-V": 3.09}, {"member": "NH₃", "note": "[surface] + 2 NH₃ → [vacancy] + AlF₃(NH₃)₂. In r²SCAN+rVV10 the vacancy can heal by 0.9 eV.", "r²SCAN+rVV10": 1.44, "HSE06-D3(BJ)": 1.19, "rev-vdW-DF2": 0.97, "RPBE": 0.12, "ωB97M-V": 1.34}, {"member": "PMe₃", "note": "[surface] + 2 PMe₃ → [vacancy] + AlF₃(PMe₃)₂. In r²SCAN+rVV10 the vacancy can heal by 0.9 eV.", "r²SCAN+rVV10": 1.95, "HSE06-D3(BJ)": 1.61, "rev-vdW-DF2": 1.46, "RPBE": 0.63, "ωB97M-V": 1.94}, {"member": "py", "note": "[surface] + 2 pyridine → [vacancy] + AlF₃(py)₂. In r²SCAN+rVV10 the vacancy can heal by 0.9 eV.", "r²SCAN+rVV10": 1.38, "HSE06-D3(BJ)": 1.17, "rev-vdW-DF2": 0.92, "RPBE": 0.3, "ωB97M-V": 1.28}], "agreement": {"margin": 0.03, "all methods but RPBE": {"on_each_member's_sign": {"agree": 4, "disagree": 0}, "on_each_pair's_order": {"agree": 5, "disagree": 0, "too_close_to_tell": 1}}, "all methods": {"on_each_member's_sign": {"agree": 4, "disagree": 0}, "on_each_pair's_order": {"agree": 5, "disagree": 1}}, "HSE06-D3(BJ) against r²SCAN+rVV10": {"on_each_member's_sign": {"agree": 4, "disagree": 0}, "on_each_pair's_order": {"agree": 5, "disagree": 0, "too_close_to_tell": 1}, "mean_difference": -0.267, "mean_absolute_difference_as_percent_of_the_mean_size": 13.6, "mean_absolute_difference_in_changes_between_members_as_percent_of_their_mean_size": 7.2}, "rev-vdW-DF2 against r²SCAN+rVV10": {"on_each_member's_sign": {"agree": 4, "disagree": 0}, "on_each_pair's_order": {"agree": 6, "disagree": 0}, "mean_difference": -0.497, "mean_absolute_difference_as_percent_of_the_mean_size": 25.3, "mean_absolute_difference_in_changes_between_members_as_percent_of_their_mean_size": 6.1}, "ωB97M-V against r²SCAN+rVV10": {"on_each_member's_sign": {"agree": 4, "disagree": 0}, "on_each_pair's_order": {"agree": 6, "disagree": 0}, "mean_difference": -0.0575, "mean_absolute_difference_as_percent_of_the_mean_size": 2.9, "mean_absolute_difference_in_changes_between_members_as_percent_of_their_mean_size": 6.1}, "RPBE against r²SCAN+rVV10": {"on_each_member's_sign": {"agree": 4, "disagree": 0}, "on_each_pair's_order": {"agree": 5, "disagree": 1}, "mean_difference": -1.33, "mean_absolute_difference_as_percent_of_the_mean_size": 67.4, "mean_absolute_difference_in_changes_between_members_as_percent_of_their_mean_size": 26.8}}}, {"quantity": "the energy of the whole removal from the bulk crystal, in eV", "methods_and_checks": ["A model of a step in thermal atomic layer etching. Materials and reagents are varied systematically, so this pair needn't be a known or workable etch. Each value is the energy of its equation's right side less the left, so a large positive one is a very unfavourable step. What isn't in square brackets is a gas. Each gas is the one written molecule, though some would condense or form dimers, as those of Al and Ga do strongly. Plane-wave PAW DFT, with no zero-point terms. Learned potentials proposed the structures, r²SCAN+rVV10 converged them, and any other method is a single point on those. RPBE has no dispersion term, so can put a state that dispersion binds, as it does a large adsorbed molecule, far too high. This sort of step hasn't been checked against measurements on surfaces. With two or more ligands on the atom, one search alone can miss a far lower form. "], "members": [{"member": "CO", "note": "[Al's share of the crystal] + 2 CO → AlF₃(CO)₂.", "r²SCAN+rVV10": 2.26, "HSE06-D3(BJ)": 2.07, "rev-vdW-DF2": 1.85, "RPBE": 1.1, "ωB97M-V": 2.28}, {"member": "NH₃", "note": "[Al's share of the crystal] + 2 NH₃ → AlF₃(NH₃)₂.", "r²SCAN+rVV10": 0.59, "HSE06-D3(BJ)": 0.42, "rev-vdW-DF2": 0.28, "RPBE": -0.3, "ωB97M-V": 0.54}, {"member": "PMe₃", "note": "[Al's share of the crystal] + 2 PMe₃ → AlF₃(PMe₃)₂.", "r²SCAN+rVV10": 1.1, "HSE06-D3(BJ)": 0.84, "rev-vdW-DF2": 0.77, "RPBE": 0.21, "ωB97M-V": 1.14}, {"member": "py", "note": "[Al's share of the crystal] + 2 pyridine → AlF₃(py)₂.", "r²SCAN+rVV10": 0.53, "HSE06-D3(BJ)": 0.4, "rev-vdW-DF2": 0.23, "RPBE": -0.12, "ωB97M-V": 0.48}], "agreement": {"margin": 0.03, "all methods but RPBE": {"on_each_member's_sign": {"agree": 4, "disagree": 0}, "on_each_pair's_order": {"agree": 5, "disagree": 0, "too_close_to_tell": 1}}, "all methods": {"on_each_member's_sign": {"agree": 2, "disagree": 2}, "on_each_pair's_order": {"agree": 5, "disagree": 1}}, "HSE06-D3(BJ) against r²SCAN+rVV10": {"on_each_member's_sign": {"agree": 4, "disagree": 0}, "on_each_pair's_order": {"agree": 5, "disagree": 0, "too_close_to_tell": 1}, "mean_difference": -0.188, "mean_absolute_difference_as_percent_of_the_mean_size": 16.7, "mean_absolute_difference_in_changes_between_members_as_percent_of_their_mean_size": 7.2}, "rev-vdW-DF2 against r²SCAN+rVV10": {"on_each_member's_sign": {"agree": 4, "disagree": 0}, "on_each_pair's_order": {"agree": 6, "disagree": 0}, "mean_difference": -0.337, "mean_absolute_difference_as_percent_of_the_mean_size": 30.1, "mean_absolute_difference_in_changes_between_members_as_percent_of_their_mean_size": 6.1}, "ωB97M-V against r²SCAN+rVV10": {"on_each_member's_sign": {"agree": 4, "disagree": 0}, "on_each_pair's_order": {"agree": 6, "disagree": 0}, "mean_difference": -0.01, "mean_absolute_difference_as_percent_of_the_mean_size": 3.6, "mean_absolute_difference_in_changes_between_members_as_percent_of_their_mean_size": 6.0}, "RPBE against r²SCAN+rVV10": {"on_each_member's_sign": {"agree": 2, "disagree": 2}, "on_each_pair's_order": {"agree": 5, "disagree": 1}, "mean_difference": -0.897, "mean_absolute_difference_as_percent_of_the_mean_size": 80.1, "mean_absolute_difference_in_changes_between_members_as_percent_of_their_mean_size": 26.8}}}]}